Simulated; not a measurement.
{"material": "Pbcn Rh₂S₃(001) on Ia-3d Y₃Al₅O₁₂(110)", "family": "junctions of semiconductors and insulators", "design": {"substrate": "Y3Al5O12", "film": "Rh2S3", "fit": 1}, "method": "One abrupt interface between two stoichiometric slabs in vacuum, at 0 K, with the film strained to the substrate. Indices are on the axes of each space group's standard setting. Each crystal was relaxed beforehand in r²SCAN+rVV10 in VASP. The learned potential PET-MAD ranked its faces and endings, and with D3 chose the arrangement, and but for magnetic metals and some other magnets set the film's thinning and inner displacements and each slab's far face, which DFT holds as they are. r²SCAN+rVV10 in our DFT code (PAW, 480 eV, dipole correction) relaxed up to 6 Å on each side of the interface, and the same atoms of each slab alone, for up to three pairs of endings. The values are those of the pair with the highest work of separation less the cost of its two cuts, which is the potential's less what the bare slabs gain in DFT. That pair's bare substrate is then looked up in a table, made once beforehand, of the slabs that this library's calculations relaxed for the same cut of that face. The lowest in the same cell and on the same k-mesh is taken, unless one on another mesh, or in a smaller cell that tiles this one, is clearly lower. Any with more paired anions is passed over. The table's slab is run as it stands, in this cell and on this k-mesh, and here it's 0.26 J/m² lower than the search's own. So the work of separation, the substrate's bare levels and the dipole are that slab's. The bare film is the search's own, and may not be its lowest. The field that carries the joined cell's band edges to the interface is still fitted with the search's own slab. Band edges are those of the unstrained bulk crystals in HSE06, plus any spin–orbit shift, lined up by the atoms' potentials in each slab's middle, and followed to the interface along any field there. The spin–orbit shifts of Y₃Al₅O₁₂ and Rh₂S₃ are from r²SCAN in VASP.", "check_against_measurements": {"summary": "The valence offsets were compared with published measurements on 103 pairs, whatever face was measured, and the conduction offsets on 40, many of them derived from measured gaps. They were 0.91 and 0.93 eV off (root mean square). Half of the valence offsets were within 0.38 eV, but 19 missed by over 1 eV, and the worst by 3.9 eV. Sorted afterwards, those with a face that is said to be made neutral by a partly filled plane, or with a warning of a field, did no better than predicting no change, and those with a gap of over 6 eV were about 1.2 eV off. The work and the dipole are unchecked. About a fifth of the library was added after this comparison: most of its magnets, ordered alloys and semimetals, every crystal of over 24 atoms, and those with Pr, Nd or a noble gas.", "properties": {"valence offset": {"bar": "missed, with a mean error in a change of 0.92 eV, against a bar of 0.35 and 1.76 for predicting no change", "least_change_taken_as_resolved": "0.95 eV"}, "conduction offset": {"bar": "missed, with a mean error in a change of 0.70 eV, against a bar of 0.35 and 1.42 for predicting no change", "least_change_taken_as_resolved": "0.95 eV"}}}, "warnings": ["Only those faces of Y₃Al₅O₁₂ that have small cells were tried, so it may have one of lower energy.", "Nothing tests how far the two crystals would react in time, or whether this interface could be grown. Other faces, endings or oxygen contents can give very different values."], "caution": "Some of these results are doubtful; see the notes after them.", "substrate": {"formula": "Y3Al5O12", "space_group": "Ia-3d", "lattice_lengths_A": [11.98, 11.98, 11.98], "face": "(110)", "cells_in_the_ending": 1, "outer_planes_before_relaxing": "O, YAl at 0.4 Å, O₃ at 1.0 Å, Y₂Al₂O₄ at 1.6 Å (the cut goes through a plane of O₄, and leaves it partly filled, with O)", "on_the_relaxed_bare_face": "each element's outermost atom lies at a depth of 0.0 Å for O, 0.6 Å for Y and 0.7 Å for Al", "hse06_gap_eV": 6.25, "r2scan_rvv10_gap_without_spin_orbit_coupling_eV": 5.06, "spin_orbit_coupling_included": true, "bare_ionisation_energy_eV": 7.45, "bare_electron_affinity_eV": 1.2}, "film": {"formula": "Rh2S3", "space_group": "Pbcn", "lattice_lengths_A": [8.486, 5.989, 6.145], "face": "(001)", "cells_in_the_ending": 1, "outer_planes_before_relaxing": "S, S₂ at 0.9 Å, Rh₂ at 1.3 Å, Rh₂ at 1.7 Å (the cut goes through a plane of S₂, and leaves it partly filled, with S)", "on_the_relaxed_bare_face": "each element's outermost atom lies at a depth of 0.0 Å for S and 1.3 Å for Rh", "note": "The lattice lengths are the unstrained crystal's, and the bare levels the strained film's.", "hse06_gap_eV": 1.14, "r2scan_rvv10_gap_without_spin_orbit_coupling_eV": 0.46, "spin_orbit_coupling_included": true, "bare_ionisation_energy_eV": 6.31, "bare_electron_affinity_eV": 5.17}, "fit": "2 cells of Rh₂S₃(001) on 1 of Y₃Al₅O₁₂(110), with [110] along [1-1-1], in 101.5 Å² and 360 atoms; the film is strained by +0.0% and −0.2% in the plane and +0.1% along its normal", "values": {"valence_offset_eV": 1.26, "conduction_offset_eV": -3.85, "work_of_separation_J_per_m2": 0.95, "shortest_distance_across_A": 1.58, "interface_dipole_eV": 0.12, "alignment": "straddling (type I), with the lower conduction edge in Rh₂S₃ and the higher valence edge in Rh₂S₃"}, "standard_errors": {}, "definitions": {"valence_offset_eV": "The film's valence edge less the substrate's.", "conduction_offset_eV": "The film's conduction edge less the substrate's.", "work_of_separation_J_per_m2": "The energy to part the interface into two relaxed slabs, with the film still strained.", "shortest_distance_across_A": "The shortest distance between an atom of the substrate and one of the film.", "interface_dipole_eV": "How far joining raises the film's levels against the substrate's, from where a common vacuum level puts them."}, "search": ["the learned potential PET-MAD, with D3's dispersion, relaxed 32 placings, and has a work of separation of 1.33 J/m² for this one, against its own bare slabs", "Y₃Al₅O₁₂ ends, before relaxing and in one cell of its face, in O, YAl at 0.4 Å, O₃ at 1.0 Å, Y₂Al₂O₄ at 1.6 Å (the cut goes through a plane of O₄, and leaves it partly filled, with O)", "Rh₂S₃ ends, before relaxing and in one cell of its face, in S, S₂ at 0.9 Å, Rh₂ at 1.3 Å, Rh₂ at 1.7 Å (the cut goes through a plane of S₂, and leaves it partly filled, with S)"], "other_endings": [], "bonding": "shortest distance across 1.58 Å (S–O, the film's atom first); contacts within 1.17 times their covalent radii and 0.7 Å of both atoms' shortest: S–O 1.0 per nm² at 1.58 Å, Rh–O 1.0 per nm² at 2.15 Å, S–Al 2.0 per nm² at 2.50–2.58 Å, Rh–Al 1.0 per nm² at 2.61 Å, S–Y 3.9 per nm² at 2.69–3.27 Å", "structure": {"cell_A": [[10.375, 0.0, 0.0], [-3.458, 9.782, 0.0], [0.0, 0.0, 60.48]], "symbols": "O Y Al O O O Y Y Al Al O O O O O O O O Al Al Al Al O O O O O O O O Y Y Al Al O O O O Y Y Al Al O O O O Y Y Al Al O O O O O O O O Al Al Al Al O O O O O O O O Y Y Al Al O O O O Y Y Al Al O O O O Y Y Al Al O O O O O O O O Al Al Al Al O O O O O O O O Y Y Al Al O O O O Y Y Al Al O O O O Y Y Al Al O O O O O O O O Al Al Al Al O O O O O O O O Y Y Al Al O O O O Y Y Al Al O O O O Y Y Al Al O O O O O O O O Al Al Al Al O O O O O O O O Y Y Al Al O O O Y Al O S S S Rh Rh Rh Rh S S S S S S Rh Rh Rh Rh S S S S S S Rh Rh Rh Rh S S S S S S Rh Rh Rh Rh S S S S S S Rh Rh Rh Rh S S S S S S Rh Rh Rh Rh S S S S S S Rh Rh Rh Rh S S S S S S Rh Rh Rh Rh S S S S S S Rh Rh Rh Rh S S S S S S Rh Rh Rh Rh S S S S S S Rh Rh Rh Rh S S S S S S Rh Rh Rh Rh S S S S S S Rh Rh Rh Rh S S S S S S Rh Rh Rh Rh S S S S S S Rh Rh Rh Rh S S S S S S Rh Rh Rh Rh S S S", "substrate_atoms": 200, "positions_from_the_learned_potential_A": [[2.89, 2.3, 7.09], [6.27, 4.74, 7.44], [4.39, 2.21, 7.85], [6.03, 1.92, 7.18], [2.37, 5.06, 7.86], [-0.4, 4.88, 7.79], [1.13, 3.18, 7.95], [0.95, 6.58, 8.28], [4.17, 7.96, 8.49], [7.53, 1.71, 8.17], [9.15, 1.07, 8.08], [2.61, 8.51, 8.19], [7.46, 6.0, 8.53], [4.8, 3.78, 8.61], [4.73, 6.34, 8.42], [7.62, 3.45, 8.62], [0.26, 8.62, 9.16], [1.24, 1.22, 9.17], [10.16, 0.24, 9.37], [-1.57, 4.86, 9.22], [3.47, 4.93, 9.29], [1.76, 9.61, 9.41], [6.73, 1.01, 9.63], [5.3, 8.72, 9.54], [2.34, 3.56, 9.98], [-0.52, 6.25, 10.04], [-0.54, 3.62, 10.17], [2.37, 6.26, 10.15], [-2.57, 8.49, 10.24], [4.19, 1.4, 9.64], [6.21, 6.73, 10.28], [6.19, 3.14, 10.44], [2.49, 1.82, 10.2], [-0.86, 7.96, 10.31], [4.67, 4.9, 10.85], [7.5, 4.93, 10.88], [2.14, 9.02, 11.1], [9.82, 0.8, 11.09], [0.88, 4.87, 11.39], [7.76, 0.02, 11.52], [2.6, 7.35, 11.5], [9.49, 2.49, 11.45], [4.29, 7.56, 11.9], [7.8, 2.3, 11.92], [-0.49, 8.42, 12.02], [2.28, 1.38, 11.93], [4.28, 0.58, 12.53], [-2.61, 9.16, 12.45], [7.79, 5.51, 12.5], [4.31, 4.3, 12.47], [5.27, 2.79, 12.5], [6.8, 6.98, 12.53], [0.14, 3.12, 12.73], [1.59, 6.66, 12.73], [-0.89, 5.78, 12.87], [2.62, 4.0, 12.87], [5.65, 9.19, 13.39], [6.45, 0.59, 13.39], [6.92, 2.45, 13.56], [1.73, 2.45, 13.56], [5.19, 7.34, 13.56], [-0.0, 7.34, 13.56], [4.72, 5.48, 13.73], [7.38, 4.3, 13.73], [0.89, 8.89, 14.25], [0.84, 0.89, 14.25], [3.32, 1.77, 14.39], [-1.59, 8.01, 14.39], [8.51, 2.06, 14.56], [3.6, 7.72, 14.56], [-0.86, 4.28, 14.62], [2.59, 5.5, 14.62], [2.59, 9.17, 14.62], [9.51, 0.61, 14.62], [0.47, 6.26, 15.08], [1.26, 3.52, 15.08], [6.08, 7.16, 15.25], [6.02, 2.62, 15.25], [2.59, -0.0, 15.68], [6.05, 4.89, 15.68], [7.78, 7.34, 15.68], [4.32, 2.45, 15.68], [8.18, 5.67, 16.11], [3.92, 4.11, 16.11], [9.21, 0.08, 16.27], [2.9, 9.7, 16.27], [4.32, 7.95, 16.74], [7.78, 1.83, 16.74], [0.86, 3.06, 16.74], [0.86, 6.72, 16.74], [2.57, 6.26, 16.8], [-0.84, 3.52, 16.8], [4.02, 1.28, 16.96], [-2.29, 8.51, 16.96], [1.17, 1.36, 17.11], [0.56, 8.42, 17.11], [7.05, 3.83, 17.63], [5.05, 5.95, 17.63], [3.46, 4.89, 17.8], [5.19, -0.0, 17.8], [0.0, 0.0, 17.8], [-1.73, 4.89, 17.8], [-0.14, 5.95, 17.96], [1.87, 3.83, 17.96], [5.75, 8.42, 18.48], [6.35, 1.36, 18.48], [2.9, 8.51, 18.63], [9.21, 1.28, 18.63], [4.35, 3.52, 18.79], [7.75, 6.26, 18.79], [2.59, 1.83, 18.85], [-0.86, 7.95, 18.85], [6.05, 6.72, 18.85], [6.05, 3.06, 18.85], [-2.29, 9.7, 19.32], [4.02, 0.08, 19.32], [-1.26, 4.11, 19.48], [2.99, 5.67, 19.48], [4.32, 9.78, 19.91], [0.86, 4.89, 19.91], [-0.86, 2.45, 19.91], [2.59, 7.34, 19.91], [0.84, 2.62, 20.34], [0.89, 7.16, 20.34], [6.45, 3.52, 20.51], [5.65, 6.26, 20.51], [7.78, 5.5, 20.97], [4.32, 4.28, 20.97], [4.32, 0.61, 20.97], [-2.59, 9.17, 20.97], [-1.59, 7.72, 21.03], [3.32, 2.06, 21.03], [3.6, 8.01, 21.2], [8.51, 1.77, 21.2], [6.02, 0.89, 21.34], [6.08, 8.89, 21.34], [2.2, 4.3, 21.86], [-0.47, 5.48, 21.86], [-0.0, 7.34, 22.03], [5.19, 7.34, 22.03], [1.73, 2.45, 22.03], [6.92, 2.45, 22.03], [1.26, 0.59, 22.2], [0.47, 9.19, 22.2], [7.86, 3.99, 22.7], [4.29, 5.77, 22.64], [6.81, 6.66, 22.83], [5.32, 3.13, 22.79], [1.6, 6.97, 23.05], [0.14, 2.79, 23.05], [2.62, 9.16, 23.07], [9.5, 0.58, 23.15], [-0.81, 4.27, 23.1], [2.6, 5.52, 23.08], [7.39, 1.42, 23.56], [4.64, 8.36, 23.6], [2.59, 2.27, 23.69], [-0.89, 7.57, 23.7], [6.15, 4.83, 24.12], [2.57, 0.01, 24.1], [4.29, 2.51, 24.06], [-2.58, 7.34, 24.14], [4.64, 0.85, 24.47], [-2.98, 9.03, 24.57], [2.36, 4.95, 24.72], [-0.45, 4.81, 24.73], [0.99, 3.14, 25.31], [1.07, 6.77, 25.4], [4.08, 7.74, 25.35], [7.78, 1.85, 25.23], [9.46, 1.31, 25.31], [2.51, 8.62, 25.2], [7.64, 6.1, 25.39], [4.7, 3.59, 25.35], [4.95, 6.2, 25.29], [7.5, 3.54, 25.69], [0.17, 8.83, 26.29], [1.62, 1.12, 26.28], [0.06, 0.02, 26.31], [-1.51, 4.93, 26.22], [3.63, 4.97, 26.25], [5.06, 0.19, 26.09], [6.73, 0.99, 26.39], [5.22, 8.6, 26.45], [2.5, 3.61, 26.93], [-0.49, 6.36, 26.93], [-0.52, 3.58, 27.04], [2.94, 6.65, 26.59], [-2.64, 8.35, 27.12], [4.36, 1.43, 27.27], [6.2, 6.66, 27.09], [5.91, 3.06, 27.34], [2.71, 1.96, 27.42], [-0.99, 7.98, 27.31], [4.93, 4.92, 27.56], [7.82, 5.21, 27.86], [9.82, 0.78, 27.96], [4.36, 9.71, 28.05], [9.39, 2.46, 28.25], [7.68, 2.11, 28.64], [-3.01, 9.47, 53.39], [0.18, 3.3, 52.67], [7.46, 1.86, 52.67], [5.01, 2.66, 52.14], [4.96, 6.22, 52.12], [8.45, 3.73, 51.79], [5.17, 9.71, 51.82], [2.95, 2.93, 51.26], [6.21, 4.44, 51.38], [0.01, 0.97, 50.51], [5.3, 0.96, 50.63], [8.26, 3.02, 49.61], [4.42, 9.41, 49.63], [3.23, 3.91, 49.14], [6.96, 4.95, 49.19], [0.03, 2.53, 48.8], [6.7, 1.49, 48.82], [5.39, 3.43, 48.34], [5.76, 6.82, 48.33], [10.12, 0.57, 47.46], [8.39, 5.46, 47.47], [0.2, 3.45, 46.58], [7.49, 1.96, 46.59], [5.21, 2.56, 46.13], [4.98, 6.38, 46.13], [8.43, 3.93, 45.73], [8.66, 0.1, 45.73], [3.06, 3.04, 45.27], [6.16, 4.52, 45.27], [0.06, 1.03, 44.39], [5.24, 1.03, 44.39], [8.25, 3.04, 43.51], [4.43, 9.41, 43.51], [3.24, 3.93, 43.05], [6.93, 4.99, 43.05], [0.03, 2.56, 42.66], [6.7, 1.49, 42.66], [5.39, 3.45, 42.2], [5.75, 6.85, 42.2], [10.12, 0.57, 41.32], [8.39, 5.46, 41.32], [0.2, 3.45, 40.44], [7.49, 1.96, 40.44], [5.21, 2.56, 39.98], [4.98, 6.38, 39.98], [8.43, 3.93, 39.58], [8.66, 0.1, 39.58], [3.06, 3.04, 39.12], [6.16, 4.52, 39.12], [0.06, 1.03, 38.24], [5.24, 1.03, 38.24], [8.25, 3.04, 37.36], [4.43, 9.41, 37.36], [3.24, 3.93, 36.9], [6.93, 4.99, 36.91], [0.03, 2.56, 36.51], [6.7, 1.49, 36.51], [5.39, 3.45, 36.05], [5.75, 6.85, 36.05], [10.12, 0.57, 35.17], [8.39, 5.46, 35.17], [0.23, 3.43, 34.29], [7.5, 1.94, 34.32], [5.23, 2.54, 33.84], [4.97, 6.38, 33.82], [8.45, 3.9, 33.51], [8.69, 0.06, 33.47], [3.08, 3.04, 32.99], [6.15, 4.52, 33.07], [0.09, 0.86, 32.1], [5.28, 0.98, 32.14], [8.3, 2.95, 31.4], [4.49, 9.35, 31.23], [3.26, 3.83, 30.81], [6.97, 4.86, 30.89], [0.09, 2.48, 30.59], [6.73, 1.45, 30.48], [5.39, 3.37, 30.08], [5.65, 6.88, 29.87], [8.55, 4.88, 29.25], [3.91, 4.57, 53.39], [3.64, 8.19, 52.67], [0.54, 6.75, 52.67], [-1.91, 7.55, 52.14], [1.51, 1.33, 52.12], [1.53, 8.62, 51.79], [1.72, 4.82, 51.82], [6.41, 7.82, 51.26], [-0.7, 9.33, 51.38], [3.47, 5.86, 50.51], [-1.62, 5.86, 50.63], [1.34, 7.91, 49.61], [0.96, 4.52, 49.63], [6.69, 8.8, 49.14], [3.5, 0.06, 49.19], [3.49, 7.43, 48.8], [-0.22, 6.38, 48.82], [-1.53, 8.32, 48.34], [2.3, 1.93, 48.33], [3.21, 5.46, 47.46], [4.94, 0.57, 47.47], [3.66, 8.34, 46.58], [0.57, 6.85, 46.59], [-1.7, 7.45, 46.13], [1.52, 1.49, 46.13], [1.51, 8.82, 45.73], [1.75, 4.99, 45.73], [6.52, 7.93, 45.27], [-0.76, 9.41, 45.27], [3.52, 5.92, 44.39], [-1.67, 5.92, 44.39], [1.33, 7.93, 43.51], [0.97, 4.52, 43.51], [6.7, 8.82, 43.05], [3.48, 0.1, 43.05], [3.49, 7.45, 42.66], [-0.21, 6.38, 42.66], [-1.53, 8.34, 42.2], [2.3, 1.96, 42.2], [3.21, 5.46, 41.32], [4.94, 0.57, 41.32], [3.66, 8.34, 40.44], [0.57, 6.85, 40.44], [-1.7, 7.45, 39.98], [1.52, 1.49, 39.98], [1.51, 8.82, 39.58], [1.75, 4.99, 39.58], [6.52, 7.93, 39.12], [-0.76, 9.41, 39.12], [3.52, 5.92, 38.24], [-1.67, 5.92, 38.24], [1.33, 7.93, 37.36], [0.97, 4.52, 37.36], [6.7, 8.82, 36.9], [3.48, 0.1, 36.91], [3.49, 7.45, 36.51], [-0.21, 6.38, 36.51], [-1.53, 8.34, 36.05], [2.3, 1.96, 36.05], [3.21, 5.46, 35.17], [4.94, 0.57, 35.17], [3.66, 8.32, 34.31], [0.57, 6.82, 34.31], [-1.69, 7.44, 33.82], [1.52, 1.48, 33.81], [1.51, 8.79, 33.51], [1.78, 4.97, 33.42], [6.52, 7.91, 32.98], [-0.76, 9.41, 32.99], [3.55, 5.86, 32.0], [-1.66, 5.89, 32.12], [1.23, 7.78, 31.41], [1.0, 4.49, 31.09], [6.69, 8.74, 30.76], [0.11, 9.7, 30.81], [3.26, 7.56, 30.47], [-0.3, 6.31, 30.37], [-1.41, 8.28, 29.77], [2.33, 1.88, 29.83], [2.01, 9.44, 29.27]], "relaxed_positions_A": [[2.89, 2.3, 7.09], [6.27, 4.74, 7.44], [4.39, 2.21, 7.85], [6.03, 1.92, 7.18], [2.37, 5.06, 7.86], [-0.4, 4.88, 7.79], [1.13, 3.18, 7.95], [0.95, 6.58, 8.28], [4.17, 7.96, 8.49], [7.53, 1.71, 8.17], [9.15, 1.07, 8.08], [2.61, 8.51, 8.19], [7.46, 6.0, 8.53], [4.8, 3.78, 8.61], [4.73, 6.34, 8.42], [7.62, 3.45, 8.62], [0.26, 8.62, 9.16], [1.24, 1.22, 9.17], [10.16, 0.24, 9.37], [-1.57, 4.86, 9.22], [3.47, 4.93, 9.29], [1.76, 9.61, 9.41], [6.73, 1.01, 9.63], [5.3, 8.72, 9.54], [2.34, 3.56, 9.98], [-0.52, 6.25, 10.04], [-0.54, 3.62, 10.17], [2.37, 6.26, 10.15], [-2.57, 8.49, 10.24], [4.19, 1.4, 9.64], [6.21, 6.73, 10.28], [6.19, 3.14, 10.44], [2.49, 1.82, 10.2], [-0.86, 7.96, 10.31], [4.67, 4.9, 10.85], [7.5, 4.93, 10.88], [2.14, 9.02, 11.1], [9.82, 0.8, 11.09], [0.88, 4.87, 11.39], [7.76, 0.02, 11.52], [2.6, 7.35, 11.5], [9.49, 2.49, 11.45], [4.29, 7.56, 11.9], [7.8, 2.3, 11.92], [-0.49, 8.42, 12.02], [2.28, 1.38, 11.93], [4.28, 0.58, 12.53], [-2.61, 9.16, 12.45], [7.79, 5.51, 12.5], [4.31, 4.3, 12.47], [5.27, 2.79, 12.5], [6.8, 6.98, 12.53], [0.14, 3.12, 12.73], [1.59, 6.66, 12.73], [-0.89, 5.78, 12.87], [2.62, 4.0, 12.87], [5.65, 9.19, 13.39], [6.45, 0.59, 13.39], [6.92, 2.45, 13.56], [1.73, 2.45, 13.56], [5.19, 7.34, 13.56], [0.0, 7.34, 13.56], [4.72, 5.48, 13.73], [7.38, 4.3, 13.73], [0.89, 8.89, 14.25], [0.84, 0.89, 14.25], [3.32, 1.77, 14.39], [-1.59, 8.01, 14.39], [8.51, 2.06, 14.56], [3.6, 7.72, 14.56], [-0.86, 4.28, 14.62], [2.59, 5.5, 14.62], [2.59, 9.17, 14.62], [9.51, 0.61, 14.62], [0.47, 6.26, 15.08], [1.26, 3.52, 15.08], [6.08, 7.16, 15.25], [6.02, 2.62, 15.25], [2.59, 0.0, 15.68], [6.05, 4.89, 15.68], [7.78, 7.34, 15.68], [4.32, 2.45, 15.68], [8.18, 5.67, 16.11], [3.92, 4.11, 16.11], [9.21, 0.08, 16.27], [2.9, 9.7, 16.27], [4.32, 7.95, 16.74], [7.78, 1.83, 16.74], [0.86, 3.06, 16.74], [0.86, 6.72, 16.74], [2.57, 6.26, 16.8], [-0.84, 3.52, 16.8], [4.02, 1.28, 16.96], [-2.29, 8.51, 16.96], [1.17, 1.36, 17.11], [0.56, 8.42, 17.11], [7.05, 3.83, 17.63], [5.05, 5.95, 17.63], [3.46, 4.89, 17.8], [5.19, 0.0, 17.8], [0.0, 0.0, 17.8], [-1.73, 4.89, 17.8], [-0.14, 5.95, 17.96], [1.87, 3.83, 17.96], [5.75, 8.42, 18.48], [6.35, 1.36, 18.48], [2.9, 8.51, 18.63], [9.21, 1.28, 18.63], [4.35, 3.52, 18.79], [7.75, 6.26, 18.79], [2.59, 1.83, 18.85], [-0.86, 7.95, 18.85], [6.05, 6.72, 18.85], [6.05, 3.06, 18.85], [-2.29, 9.7, 19.32], [4.02, 0.08, 19.32], [-1.26, 4.11, 19.48], [2.99, 5.67, 19.48], [4.32, 9.78, 19.91], [0.86, 4.89, 19.91], [-0.86, 2.45, 19.91], [2.59, 7.34, 19.91], [0.84, 2.62, 20.34], [0.89, 7.16, 20.34], [6.45, 3.52, 20.51], [5.65, 6.26, 20.51], [7.78, 5.5, 20.97], [4.32, 4.28, 20.97], [4.32, 0.61, 20.97], [-2.59, 9.17, 20.97], [-1.59, 7.72, 21.03], [3.32, 2.06, 21.03], [3.6, 8.01, 21.2], [8.51, 1.77, 21.2], [6.02, 0.89, 21.34], [6.08, 8.89, 21.34], [2.2, 4.3, 21.86], [-0.47, 5.48, 21.86], [0.0, 7.34, 22.03], [5.19, 7.34, 22.03], [1.73, 2.45, 22.03], [6.92, 2.45, 22.03], [1.26, 0.59, 22.2], [0.47, 9.19, 22.2], [7.85, 3.99, 22.72], [4.3, 5.77, 22.67], [6.81, 6.67, 22.85], [5.32, 3.13, 22.8], [1.61, 6.97, 23.07], [0.14, 2.79, 23.06], [2.62, 9.16, 23.06], [9.49, 0.59, 23.14], [-0.81, 4.27, 23.09], [2.6, 5.51, 23.08], [7.38, 1.41, 23.57], [4.65, 8.36, 23.62], [2.59, 2.28, 23.71], [-0.87, 7.56, 23.72], [6.14, 4.84, 24.1], [2.58, 0.01, 24.05], [4.28, 2.52, 24.07], [-2.56, 7.35, 24.14], [4.64, 0.86, 24.48], [-2.97, 9.03, 24.6], [2.37, 4.95, 24.73], [-0.45, 4.82, 24.73], [0.99, 3.15, 25.29], [1.06, 6.77, 25.39], [4.08, 7.74, 25.33], [7.79, 1.86, 25.22], [9.46, 1.32, 25.32], [2.51, 8.63, 25.21], [7.64, 6.11, 25.4], [4.7, 3.58, 25.38], [4.94, 6.2, 25.31], [7.51, 3.54, 25.71], [0.17, 8.84, 26.29], [1.62, 1.13, 26.29], [0.07, 0.04, 26.31], [-1.51, 4.92, 26.21], [3.62, 4.98, 26.26], [5.06, 0.19, 26.08], [6.73, 1.01, 26.39], [5.23, 8.6, 26.45], [2.52, 3.62, 26.96], [-0.5, 6.36, 26.95], [-0.52, 3.58, 27.04], [2.93, 6.66, 26.61], [-2.65, 8.38, 27.16], [4.36, 1.42, 27.29], [6.2, 6.66, 27.08], [5.9, 3.07, 27.31], [2.72, 1.97, 27.4], [-1.0, 7.98, 27.28], [4.95, 4.94, 27.59], [7.81, 5.17, 27.88], [9.81, 0.79, 27.96], [4.35, 9.72, 28.01], [9.39, 2.47, 28.26], [7.68, 2.11, 28.68], [-3.03, 9.45, 53.44], [0.16, 3.28, 52.72], [7.43, 1.84, 52.72], [4.98, 2.64, 52.19], [4.94, 6.21, 52.17], [8.42, 3.72, 51.84], [5.15, 9.7, 51.87], [2.93, 2.92, 51.31], [6.19, 4.42, 51.42], [-0.01, 0.96, 50.55], [5.27, 0.95, 50.68], [8.23, 3.01, 49.66], [4.39, 9.39, 49.68], [3.2, 3.89, 49.19], [6.93, 4.94, 49.23], [0.01, 2.52, 48.85], [6.67, 1.47, 48.87], [5.37, 3.41, 48.38], [5.73, 6.8, 48.37], [10.1, 0.55, 47.51], [8.37, 5.44, 47.51], [0.18, 3.43, 46.63], [7.46, 1.95, 46.63], [5.19, 2.54, 46.18], [4.95, 6.37, 46.17], [8.4, 3.91, 45.78], [8.64, 0.08, 45.78], [3.03, 3.02, 45.32], [6.13, 4.5, 45.32], [0.03, 1.01, 44.44], [5.22, 1.01, 44.44], [8.22, 3.02, 43.56], [4.4, 9.4, 43.56], [3.21, 3.91, 43.1], [6.91, 4.97, 43.1], [0.0, 2.54, 42.7], [6.68, 1.48, 42.71], [5.37, 3.43, 42.25], [5.73, 6.84, 42.24], [10.1, 0.55, 41.36], [8.37, 5.44, 41.37], [0.18, 3.43, 40.48], [7.46, 1.95, 40.49], [5.19, 2.54, 40.03], [4.95, 6.37, 40.03], [8.4, 3.91, 39.63], [8.64, 0.08, 39.63], [3.03, 3.02, 39.17], [6.13, 4.5, 39.17], [0.03, 1.01, 38.29], [5.22, 1.01, 38.29], [8.22, 3.02, 37.41], [4.4, 9.4, 37.41], [3.21, 3.91, 36.95], [6.91, 4.97, 36.95], [0.0, 2.54, 36.56], [6.68, 1.48, 36.56], [5.37, 3.43, 36.1], [5.73, 6.84, 36.1], [10.1, 0.55, 35.22], [8.37, 5.44, 35.22], [0.21, 3.43, 34.32], [7.48, 1.93, 34.36], [5.21, 2.52, 33.88], [4.94, 6.36, 33.86], [8.42, 3.91, 33.54], [8.67, 0.03, 33.5], [3.06, 3.02, 33.01], [6.13, 4.5, 33.09], [0.07, 0.85, 32.11], [5.29, 0.97, 32.16], [8.3, 2.95, 31.42], [4.49, 9.32, 31.25], [3.28, 3.83, 30.85], [6.97, 4.85, 30.9], [0.09, 2.5, 30.63], [6.76, 1.44, 30.5], [5.4, 3.36, 30.09], [5.68, 6.85, 29.89], [8.56, 4.88, 29.25], [3.89, 4.56, 53.44], [3.61, 8.17, 52.72], [0.51, 6.74, 52.72], [-1.93, 7.53, 52.19], [1.48, 1.32, 52.17], [1.5, 8.61, 51.84], [1.69, 4.81, 51.87], [6.38, 7.81, 51.31], [-0.73, 9.31, 51.42], [3.45, 5.85, 50.55], [-1.65, 5.84, 50.68], [1.32, 7.9, 49.66], [0.93, 4.5, 49.68], [6.66, 8.78, 49.19], [3.47, 0.05, 49.23], [3.47, 7.41, 48.85], [-0.25, 6.36, 48.87], [-1.55, 8.31, 48.38], [2.27, 1.91, 48.37], [3.18, 5.44, 47.51], [4.91, 0.55, 47.51], [3.64, 8.32, 46.63], [0.54, 6.84, 46.63], [-1.73, 7.43, 46.18], [1.49, 1.48, 46.17], [1.49, 8.8, 45.78], [1.72, 4.97, 45.78], [6.49, 7.92, 45.32], [-0.79, 9.4, 45.32], [3.49, 5.9, 44.44], [-1.7, 5.9, 44.44], [1.31, 7.92, 43.56], [0.94, 4.51, 43.56], [6.67, 8.8, 43.1], [3.45, 0.08, 43.1], [3.46, 7.44, 42.7], [-0.24, 6.37, 42.71], [-1.55, 8.32, 42.25], [2.27, 1.95, 42.24], [3.18, 5.44, 41.36], [4.91, 0.55, 41.37], [3.64, 8.32, 40.48], [0.54, 6.84, 40.49], [-1.73, 7.43, 40.03], [1.49, 1.48, 40.03], [1.49, 8.8, 39.63], [1.72, 4.97, 39.63], [6.49, 7.92, 39.17], [-0.79, 9.4, 39.17], [3.49, 5.9, 38.29], [-1.7, 5.9, 38.29], [1.31, 7.92, 37.41], [0.94, 4.51, 37.41], [6.67, 8.8, 36.95], [3.45, 0.08, 36.95], [3.46, 7.44, 36.56], [-0.24, 6.37, 36.56], [-1.55, 8.32, 36.1], [2.27, 1.95, 36.1], [3.18, 5.44, 35.22], [4.91, 0.55, 35.22], [3.64, 8.3, 34.35], [0.56, 6.81, 34.36], [-1.7, 7.42, 33.86], [1.49, 1.48, 33.85], [1.49, 8.79, 33.54], [1.77, 4.96, 33.44], [6.51, 7.88, 33.02], [-0.78, 9.4, 33.01], [3.56, 5.86, 32.04], [-1.66, 5.91, 32.12], [1.23, 7.78, 31.44], [1.0, 4.51, 31.07], [6.7, 8.7, 30.84], [0.1, 9.7, 30.85], [3.27, 7.55, 30.52], [-0.3, 6.32, 30.38], [-1.42, 8.29, 29.8], [2.34, 1.87, 29.87], [2.0, 9.46, 29.29]], "largest_force_eV_per_A": 0.055}, "notes_on_the_results": {"warnings": ["The slab of Y₃Al₅O₁₂ carries a field, by which its levels are put 0.24 eV higher at the interface than in its middle. The values are less sure for that.", "Y₃Al₅O₁₂'s bare levels, and so the dipole, are those of its partly filled plane, and may be far from a real surface's. So may the line-up, where the crystals hardly bond.", "Alone, the slab of Rh₂S₃ has states deep in its gap, as a face that isn't fully reconstructed does. Its bare levels, the dipole and the work may therefore be far from a real surface's, and so may the line-up where the crystals hardly bond.", "The joined cell has next to no gap in r²SCAN, so the offsets depend on how the states there are filled.", "Alone, the slab of Y₃Al₅O₁₂ has rearranged, moving an atom of O by 2.8 Å. Its bare levels are that slab's, and the work is measured against it.", "The method joins the film to the table's slab again only where under 0.5 J/m² of work is left, so this joined cell is the search's own, and may not be the lowest. A lower one would have a higher work, and could have another line-up and dipole.", "The comparison with measurements had each search's own bare slabs and joined cell, so it doesn't test a work that is found this way."]}, "run_times": ["structure search with the learned potential PET-MAD and D3 (360 atoms): 1,054 s on 16 vCPUs (AMD EPYC).", "r²SCAN+rVV10 potentials and edges of a bulk crystal in our DFT code, 2 runs (20 to 80 atoms): 7 to 13 s each on 16 vCPUs (AMD EPYC).", "HSE06 band edges of a bulk crystal in our DFT code, 2 runs (20 to 80 atoms): 10 to 28 s each on 60 vCPUs (AMD EPYC).", "r²SCAN+rVV10 relaxation of a slab in our DFT code, 3 runs (160 to 360 atoms): 116 to 2,839 s each on 16 vCPUs (AMD EPYC, Intel Xeon).", "r²SCAN+rVV10 single point of a slab in our DFT code, 3 runs (160 to 360 atoms): 54 to 1,243 s each on 16 vCPUs (AMD EPYC, Intel Xeon).", "r²SCAN+rVV10 single point of the table's slab in our DFT code (200 atoms): 101 s on 16 vCPUs (AMD EPYC).", "HSE06 band edges of Y₃Al₅O₁₂, at listed points and over the zone, in our DFT code (80 atoms): 61 s on 16 vCPUs (AMD EPYC).", "HSE06 band edges of Rh₂S₃, at listed points and over the zone, in our DFT code (20 atoms): 23 s on 16 vCPUs (AMD EPYC)."]}